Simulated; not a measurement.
{"material": "R-3m HgIn(11-20) on I4₁/amd YPO₄(100)", "family": "metals on semiconductors and insulators", "design": {"substrate": "YPO4", "film": "HgIn", "fit": 1}, "method": "One abrupt interface between two stoichiometric slabs in vacuum, at 0 K, with the film strained to the substrate. Indices are on the axes of each space group's standard setting. Each crystal was relaxed beforehand in r²SCAN+rVV10 in VASP. The learned potential PET-MAD ranked its faces and endings, and with D3 chose the arrangement, and but for magnetic metals and some other magnets set the film's thinning and inner displacements and each slab's far face, which DFT holds as they are. r²SCAN+rVV10 in our DFT code (PAW, 480 eV, dipole correction) relaxed up to 6 Å on each side of the interface, and the same atoms of each slab alone, for up to three pairs of endings. The values are those of the pair with the highest work of separation less the cost of its two cuts, which is the potential's less what the bare slabs gain in DFT. Band edges are those of the unstrained bulk crystals in HSE06, plus any spin–orbit shift from r²SCAN in VASP, lined up by the atoms' potentials in each slab's middle, and followed to the interface along any field there.", "check_against_measurements": {"summary": "The barriers were compared with published measurements on 249 pairs, whatever face was measured and with a pair's two barriers related by its measured gap, and were 0.45 eV off for electrons and 0.53 for holes (root mean square), with the largest misses on wide gaps. Their differences between two substrates under one metal beat predicting none, though for electrons only narrowly without the gaps of over 5 eV, but those between two metals on one substrate didn't: they were 0.44 eV off against 0.38, though 70% of those measured at 0.2 eV or more had the right sign. The works were compared with those of 62 pairs, mostly from liquid drops on ceramics or glass and then raised by 28% (the median by which the solid metals' calculated surface energies exceed their liquids' measured surface tensions), and were 0.76 J/m² too high on average, most of all on nitrides, SiC and diamond, and their differences were worse than predicting none (1.04 against 0.54 J/m²). The dipole is unchecked. Where two metals' barriers were calculated to differ by 0.65 eV or more, the measured difference was typically a third of that, so a ranking of metals is the calculation's, and may not hold in real contacts. The 25 electron barriers that were calculated at 0.6 eV or less, with 1.5 eV or more for holes, were 0.5 eV too low on average. About a fifth of the library was added after this comparison: most of its magnets, ordered alloys and semimetals, every crystal of over 24 atoms, and those with Pr, Nd or a noble gas. Eleven electron barriers with those metals, seven of them Cr's, were then 0.77 eV off, or 0.43 without Cr on BN, which was 2.2 eV too low. Three more were stopped unfinished.", "properties": {"electron barrier": {"bar": "missed, with an error in a change of substrate of 0.63 eV, against a bar of 0.40 and 1.31 for predicting no change", "least_change_taken_as_resolved": "0.65 eV"}, "hole barrier": {"bar": "missed, with an error in a change of substrate of 0.80 eV, against a bar of 0.40 and 1.71 for predicting no change", "least_change_taken_as_resolved": "0.8 eV"}}, "failed": {"a barrier's change between two metals on one substrate": "an error of 0.44 eV, against a bar of 0.40 and 0.38 for predicting no change", "work of separation": "an error in a change of 1.04 J/m², against a bar of 0.45 and 0.54 for predicting no change"}}, "known_limit": "Against measurements of liquid metals on crystals with a gap, this method's works of separation did worse than predicting no change. They are those of ideal, clean faces, and can be many times the measured ones, above all on diamond, SiC and nitrides.", "warnings": ["Nothing tests how far the two crystals would react in time, or whether this interface could be grown. Other faces, endings or oxygen contents can give very different values."], "caution": "Some of these results are doubtful; see the notes after them.", "substrate": {"formula": "YPO4", "space_group": "I4_1/amd", "lattice_lengths_A": [6.861, 6.861, 6.022], "face": "(100)", "cells_in_the_ending": 1, "outer_planes_before_relaxing": "O₂, Y₂P₂O₄ at 1.2 Å, O₂ at 2.4 Å", "on_the_relaxed_bare_face": "each element's outermost atom lies at a depth of 0.0 Å for O, 1.1 Å for P and 1.2 Å for Y", "hse06_gap_eV": 7.87, "r2scan_rvv10_gap_without_spin_orbit_coupling_eV": 6.61, "spin_orbit_coupling_included": true, "bare_ionisation_energy_eV": 8.81, "bare_electron_affinity_eV": 0.93}, "film": {"formula": "HgIn", "space_group": "R-3m", "lattice_lengths_A": [3.67, 3.67, 12.975], "face": "(11-20)", "cells_in_the_ending": 1, "outer_planes_before_relaxing": "HgIn, HgIn at 1.8 Å", "on_the_relaxed_bare_face": "each element's outermost atom lies at a depth of 0.0 Å for Hg and 0.2 Å for In", "note": "The lattice lengths are the unstrained crystal's, and the bare levels the strained film's.", "bare_work_function_eV": 4.14}, "fit": "3 cells of HgIn(11-20) on 2 of YPO₄(100), with [2-201] along [001], in 82.6 Å² and 186 atoms; the film is strained by +4.8% and −4.4% in the plane and −0.3% along its normal", "values": {"electron_barrier_eV": 3.15, "hole_barrier_eV": 4.72, "work_of_separation_J_per_m2": 0.5, "shortest_distance_across_A": 2.33, "interface_dipole_eV": 0.06}, "standard_errors": {}, "definitions": {"electron_barrier_eV": "The substrate's conduction edge less the Fermi level.", "hole_barrier_eV": "The Fermi level less the substrate's valence edge.", "work_of_separation_J_per_m2": "The energy to part the interface into two relaxed slabs, with the film still strained.", "shortest_distance_across_A": "The shortest distance between an atom of the substrate and one of the film.", "interface_dipole_eV": "How far joining raises the film's levels against the substrate's, from where a common vacuum level puts them."}, "search": ["the learned potential PET-MAD, with D3's dispersion, relaxed 32 placings, and has a work of separation of 0.59 J/m² for this one", "YPO₄ ends, before relaxing and in one cell of its face, in O₂, Y₂P₂O₄ at 1.2 Å, O₂ at 2.4 Å", "HgIn ends, before relaxing and in one cell of its face, in HgIn, HgIn at 1.8 Å"], "other_endings": [], "bonding": "shortest distance across 2.33 Å (In–O, the film's atom first); contacts within 1.17 times their covalent radii and 0.7 Å of both atoms' shortest: In–O 1.2 per nm² at 2.33 Å, Hg–Y 3.6 per nm² at 3.24–3.59 Å, In–Y 1.2 per nm² at 3.48 Å", "structure": {"cell_A": [[6.022, 0.0, 0.0], [0.0, 13.722, 0.0], [0.0, 0.0, 46.08]], "symbols": "O O Y Y P P O O O O O O O O Y Y P P O O O O O O O O Y Y P P O O O O O O O O Y Y P P O O O O O O O O Y Y P P O O O O O O O O Y Y P P O O O O O O O O Y Y P P O O O O O O O O Y Y P P O O O O O O O O Y Y P P O O O O O O O O Y Y P P O O O O O O O O Y Y P P O O O O O O O O Y Y P P O O O O O O Hg In Hg In Hg In Hg In Hg In Hg In Hg In Hg In Hg In Hg In Hg In Hg In Hg In Hg In Hg In Hg In Hg In Hg In Hg In Hg In Hg In", "substrate_atoms": 144, "positions_from_the_learned_potential_A": [[5.03, 3.43, 6.83], [5.51, 13.72, 6.83], [1.41, 13.72, 8.08], [3.1, 3.43, 8.08], [0.02, 3.43, 7.95], [4.5, 13.72, 7.96], [1.02, 2.24, 7.94], [3.49, 1.19, 7.94], [1.02, 4.62, 7.94], [3.49, 5.67, 7.94], [5.39, 13.72, 9.24], [5.15, 3.43, 9.24], [2.03, 13.72, 10.26], [2.48, 3.43, 10.26], [4.53, 3.43, 11.46], [6.0, 0.0, 11.46], [3.0, 13.72, 11.46], [1.51, 3.43, 11.46], [3.96, 5.66, 11.46], [0.56, 4.64, 11.47], [3.96, 1.21, 11.46], [0.56, 2.23, 11.46], [2.46, 3.43, 12.67], [2.05, 0.0, 12.67], [5.07, 3.43, 13.7], [5.47, 0.0, 13.7], [1.51, 6.86, 14.9], [3.01, 3.43, 14.9], [0.0, 3.43, 14.9], [4.52, 0.0, 14.9], [0.96, 2.23, 14.9], [3.56, 1.2, 14.9], [0.96, 4.63, 14.9], [3.56, 5.66, 14.9], [5.47, 0.0, 16.1], [5.07, 3.43, 16.1], [2.05, 0.0, 17.13], [2.46, 3.43, 17.13], [4.52, 3.43, 18.33], [0.0, 0.0, 18.33], [3.01, 0.0, 18.33], [1.51, 3.43, 18.33], [3.97, 5.66, 18.33], [0.55, 4.63, 18.33], [3.97, 1.2, 18.33], [0.55, 2.23, 18.33], [2.46, 3.43, 19.53], [2.05, 0.0, 19.53], [5.07, 3.43, 20.56], [5.47, 0.0, 20.56], [1.52, 6.87, 21.72], [3.0, 3.43, 21.72], [6.02, 3.43, 21.76], [4.53, 0.0, 21.76], [0.95, 2.23, 21.77], [3.57, 1.2, 21.78], [0.95, 4.64, 21.78], [3.57, 5.66, 21.79], [5.49, 0.01, 22.97], [5.05, 3.41, 22.96], [2.1, 13.72, 24.0], [2.43, 3.38, 23.99], [4.48, 3.43, 25.13], [0.06, 13.72, 25.16], [3.06, 13.72, 25.2], [1.48, 3.44, 25.2], [4.03, 5.66, 25.15], [0.51, 4.63, 25.14], [4.02, 1.21, 25.21], [0.51, 2.24, 25.28], [2.45, 3.51, 26.39], [2.09, 13.71, 26.39], [5.03, 10.29, 6.83], [5.51, 6.86, 6.83], [1.41, 6.86, 8.08], [3.1, 10.29, 8.08], [0.02, 10.29, 7.95], [4.5, 6.86, 7.96], [1.02, 9.11, 7.94], [3.49, 8.05, 7.94], [1.02, 11.48, 7.94], [3.49, 12.54, 7.94], [5.39, 6.86, 9.24], [5.15, 10.29, 9.24], [2.03, 6.86, 10.26], [2.48, 10.29, 10.26], [4.53, 10.29, 11.46], [6.0, 6.86, 11.46], [3.0, 6.86, 11.46], [1.51, 10.29, 11.46], [3.96, 12.52, 11.46], [0.56, 11.5, 11.47], [3.96, 8.07, 11.46], [0.56, 9.09, 11.46], [2.46, 10.29, 12.67], [2.05, 6.86, 12.67], [5.07, 10.29, 13.7], [5.47, 6.86, 13.7], [1.51, 13.72, 14.9], [3.01, 10.29, 14.9], [0.0, 10.29, 14.9], [4.52, 6.86, 14.9], [0.96, 9.09, 14.9], [3.56, 8.06, 14.9], [0.96, 11.5, 14.9], [3.56, 12.52, 14.9], [5.47, 6.86, 16.1], [5.07, 10.29, 16.1], [2.05, 6.86, 17.13], [2.46, 10.29, 17.13], [4.52, 10.29, 18.33], [0.0, 6.86, 18.33], [3.01, 6.86, 18.33], [1.51, 10.29, 18.33], [3.97, 12.52, 18.33], [0.55, 11.5, 18.33], [3.97, 8.06, 18.33], [0.55, 9.09, 18.33], [2.46, 10.29, 19.53], [2.05, 6.86, 19.53], [5.07, 10.29, 20.56], [5.47, 6.86, 20.56], [1.52, 13.72, 21.72], [3.0, 10.3, 21.73], [6.01, 10.29, 21.76], [4.52, 6.87, 21.76], [0.95, 9.09, 21.77], [3.57, 8.07, 21.77], [0.94, 11.5, 21.78], [3.57, 12.52, 21.78], [5.49, 6.88, 22.97], [5.05, 10.28, 22.97], [2.1, 6.91, 24.0], [2.4, 10.29, 23.98], [4.45, 10.28, 25.16], [0.06, 6.87, 25.13], [3.04, 6.84, 25.22], [1.48, 10.3, 25.23], [4.04, 12.53, 25.22], [0.48, 11.48, 25.25], [4.01, 8.04, 25.31], [0.51, 9.09, 25.26], [2.47, 10.34, 26.38], [2.08, 6.73, 26.41], [2.34, 9.5, 39.25], [5.35, 9.5, 39.04], [0.34, 11.78, 37.39], [3.35, 11.78, 37.36], [2.33, 9.5, 35.58], [5.34, 9.49, 35.57], [0.33, 11.78, 33.83], [3.34, 11.78, 33.83], [2.3, 9.49, 32.13], [5.34, 9.46, 32.02], [0.62, 11.9, 29.96], [3.66, 11.71, 30.36], [2.17, 9.39, 28.84], [5.22, 9.52, 28.63], [4.35, 0.35, 39.25], [1.34, 0.35, 39.04], [2.34, 2.63, 37.39], [5.35, 2.63, 37.36], [4.34, 0.35, 35.58], [1.33, 0.35, 35.57], [2.34, 2.63, 33.83], [5.35, 2.63, 33.83], [4.04, 0.46, 32.0], [1.01, 0.41, 32.07], [0.89, 2.66, 29.87], [3.88, 2.72, 30.07], [5.31, 0.49, 28.35], [2.36, 0.29, 28.66], [0.33, 4.92, 39.25], [3.34, 4.92, 39.04], [4.35, 7.21, 37.39], [1.34, 7.21, 37.36], [0.32, 4.92, 35.58], [3.34, 4.92, 35.57], [4.35, 7.2, 33.83], [1.34, 7.2, 33.83], [0.46, 4.76, 32.03], [3.47, 4.95, 32.07], [3.86, 7.15, 30.06], [0.82, 7.1, 30.27], [5.29, 4.91, 28.32], [2.27, 5.06, 28.24]], "relaxed_positions_A": [[5.03, 3.43, 6.83], [5.51, 13.72, 6.83], [1.41, 13.72, 8.08], [3.1, 3.43, 8.08], [0.02, 3.43, 7.95], [4.5, 13.72, 7.96], [1.02, 2.24, 7.94], [3.49, 1.19, 7.94], [1.02, 4.62, 7.94], [3.49, 5.67, 7.94], [5.39, 13.72, 9.24], [5.15, 3.43, 9.24], [2.03, 13.72, 10.26], [2.48, 3.43, 10.26], [4.53, 3.43, 11.46], [6.0, 0.0, 11.46], [3.0, 13.72, 11.46], [1.51, 3.43, 11.46], [3.96, 5.66, 11.46], [0.56, 4.64, 11.47], [3.96, 1.21, 11.46], [0.56, 2.23, 11.46], [2.46, 3.43, 12.67], [2.05, 0.0, 12.67], [5.07, 3.43, 13.7], [5.47, 0.0, 13.7], [1.51, 6.86, 14.9], [3.01, 3.43, 14.9], [0.0, 3.43, 14.9], [4.52, 0.0, 14.9], [0.96, 2.23, 14.9], [3.56, 1.2, 14.9], [0.96, 4.63, 14.9], [3.56, 5.66, 14.9], [5.47, 0.0, 16.1], [5.07, 3.43, 16.1], [2.05, 0.0, 17.13], [2.46, 3.43, 17.13], [4.52, 3.43, 18.33], [0.0, 0.0, 18.33], [3.01, 0.0, 18.33], [1.51, 3.43, 18.33], [3.97, 5.66, 18.33], [0.55, 4.63, 18.33], [3.97, 1.2, 18.33], [0.55, 2.23, 18.33], [2.46, 3.43, 19.53], [2.05, 0.0, 19.53], [5.07, 3.43, 20.56], [5.47, 0.0, 20.56], [1.51, 6.86, 21.76], [3.01, 3.43, 21.76], [6.02, 3.42, 21.77], [4.52, -0.0, 21.77], [0.96, 2.22, 21.76], [3.56, 1.2, 21.77], [0.95, 4.63, 21.78], [3.57, 5.66, 21.79], [5.49, 0.01, 22.97], [5.05, 3.41, 22.97], [2.09, 13.71, 23.98], [2.45, 3.36, 23.97], [4.47, 3.43, 25.19], [0.06, 13.71, 25.2], [3.05, 13.72, 25.19], [1.49, 3.43, 25.19], [4.02, 5.65, 25.11], [0.52, 4.63, 25.09], [4.01, 1.2, 25.2], [0.51, 2.24, 25.27], [2.44, 3.52, 26.39], [2.08, 13.72, 26.38], [5.03, 10.29, 6.83], [5.51, 6.86, 6.83], [1.41, 6.86, 8.08], [3.1, 10.29, 8.08], [0.02, 10.29, 7.95], [4.5, 6.86, 7.96], [1.02, 9.11, 7.94], [3.49, 8.05, 7.94], [1.02, 11.48, 7.94], [3.49, 12.54, 7.94], [5.39, 6.86, 9.24], [5.15, 10.29, 9.24], [2.03, 6.86, 10.26], [2.48, 10.29, 10.26], [4.53, 10.29, 11.46], [6.0, 6.86, 11.46], [3.0, 6.86, 11.46], [1.51, 10.29, 11.46], [3.96, 12.52, 11.46], [0.56, 11.5, 11.47], [3.96, 8.07, 11.46], [0.56, 9.09, 11.46], [2.46, 10.29, 12.67], [2.05, 6.86, 12.67], [5.07, 10.29, 13.7], [5.47, 6.86, 13.7], [1.51, 13.72, 14.9], [3.01, 10.29, 14.9], [0.0, 10.29, 14.9], [4.52, 6.86, 14.9], [0.96, 9.09, 14.9], [3.56, 8.06, 14.9], [0.96, 11.5, 14.9], [3.56, 12.52, 14.9], [5.47, 6.86, 16.1], [5.07, 10.29, 16.1], [2.05, 6.86, 17.13], [2.46, 10.29, 17.13], [4.52, 10.29, 18.33], [0.0, 6.86, 18.33], [3.01, 6.86, 18.33], [1.51, 10.29, 18.33], [3.97, 12.52, 18.33], [0.55, 11.5, 18.33], [3.97, 8.06, 18.33], [0.55, 9.09, 18.33], [2.46, 10.29, 19.53], [2.05, 6.86, 19.53], [5.07, 10.29, 20.56], [5.47, 6.86, 20.56], [1.51, 13.72, 21.76], [3.0, 10.29, 21.77], [6.02, 10.29, 21.77], [4.53, 6.86, 21.77], [0.95, 9.08, 21.76], [3.56, 8.07, 21.77], [0.95, 11.5, 21.77], [3.57, 12.51, 21.77], [5.49, 6.88, 22.97], [5.05, 10.28, 22.97], [2.08, 6.91, 23.99], [2.42, 10.29, 23.97], [4.45, 10.27, 25.21], [0.06, 6.85, 25.19], [3.03, 6.83, 25.21], [1.49, 10.29, 25.21], [4.03, 12.53, 25.2], [0.49, 11.48, 25.23], [4.01, 8.03, 25.28], [0.52, 9.08, 25.22], [2.47, 10.31, 26.37], [2.08, 6.73, 26.4], [2.26, 9.55, 39.34], [5.27, 9.55, 39.13], [0.25, 11.84, 37.48], [3.26, 11.83, 37.46], [2.25, 9.55, 35.68], [5.26, 9.55, 35.67], [0.25, 11.83, 33.92], [3.26, 11.83, 33.92], [2.27, 9.54, 32.18], [5.3, 9.48, 31.98], [0.54, 11.88, 30.13], [3.6, 11.74, 30.37], [2.1, 9.48, 28.91], [5.17, 9.55, 28.53], [4.26, 0.4, 39.34], [1.25, 0.4, 39.13], [2.26, 2.69, 37.48], [5.27, 2.69, 37.46], [4.26, 0.4, 35.68], [1.25, 0.4, 35.67], [2.26, 2.68, 33.92], [5.27, 2.68, 33.92], [3.88, 0.52, 32.0], [0.86, 0.48, 32.08], [0.86, 2.72, 29.89], [3.91, 2.76, 30.02], [5.25, 0.38, 28.3], [2.28, 0.31, 28.69], [0.25, 4.98, 39.34], [3.26, 4.98, 39.13], [4.27, 7.26, 37.48], [1.26, 7.26, 37.46], [0.24, 4.98, 35.68], [3.25, 4.97, 35.67], [4.26, 7.26, 33.92], [1.25, 7.26, 33.92], [0.52, 4.79, 32.06], [3.53, 5.01, 32.05], [3.86, 7.19, 30.01], [0.79, 7.15, 30.29], [5.28, 5.0, 28.16], [2.26, 5.04, 28.31]], "largest_force_eV_per_A": 0.135}, "notes_on_the_results": {"warnings": ["The joined cell has rearranged, moving an atom of Hg in HgIn by 1.4 Å, and another search could end elsewhere."]}, "run_times": ["structure search with the learned potential PET-MAD and D3 (186 atoms): 560 s on 16 vCPUs (AMD EPYC).", "r²SCAN+rVV10 potentials and edges of a bulk crystal in our DFT code (12 atoms): 15 s on 16 vCPUs (Intel Xeon).", "HSE06 band edges of a bulk crystal in our DFT code (12 atoms): 9 s on 16 vCPUs (AMD EPYC).", "r²SCAN+rVV10 relaxation of a slab in our DFT code, 3 runs (42 to 186 atoms): 166 to 2,002 s each on 16 vCPUs (Intel Xeon).", "r²SCAN+rVV10 single point of a slab in our DFT code, 3 runs (42 to 186 atoms): 50 to 377 s each on 16 vCPUs (Intel Xeon)."]}